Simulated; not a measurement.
{"property": "segregation of a dopant, solute or vacancy to a planar fault", "host": "Ge", "host_structure": "diamond-cubic", "fault": "extrinsic stacking fault on (1 1 1)", "guest": "In on a site of Ge, neutral, with its carrier, as in a heavily doped crystal", "series": ["Guests on sites of Ge at the extrinsic stacking fault on (1 1 1) in diamond-cubic Ge"], "definition": "A segregation energy is that of the cell with the guest at a site, less that with it at the reference, 11.1 Å from the fault's middle. A negative one means that the fault binds the guest. The record is for this charge alone, which needn't be the stable one. The dopant's carrier stays in the cell, at 2.6×10²⁰ per cm³, so a shallow one stands for a heavily doped crystal, and not for a lone neutral dopant.", "method": "r²SCAN in VASP 6.6.1, with plane waves and PAW, in a fixed periodic cell of 168 sites, in which the faults lie 23 Å apart and the guest 13.9 Å from its images. The learned potential PET-MAD, which knows no charge, relaxed 24 starts, with the guest or its neighbours pushed off each site. r²SCAN relaxed every atom, from each ideal site, shaken and without symmetry. It took the PAW files Ge and In_d, and our own optimiser moved the atoms. Any Bader charges are critic2's, on VASP's grid, and any moments are within the PAW spheres. The plane waves had a cutoff of 350 eV, with Gaussian smearing of 0.05 eV, and energies are taken to zero width. It was relaxed on 3×3×1 k-points, and its energy is on 5×5×2. Each final structure was run with and without spin, on the coarser mesh, unless it had closed shells and a gap of over 0.4 eV, and the lower state kept. HSE06 and PBEsol repeated the main sites as single points on r²SCAN's structures, at 350 and 350 eV. The structures were scaled by 1.004 for PBEsol, which brings the pure host to that functional's own volume. HSE06 began from r²SCAN's spin, at the one k-point (¼, ¼, ¼) and with a coarser grid for the orbitals, and its energies add r²SCAN's change from those to its own mesh and grid. There is no spin–orbit coupling, and no vibration or temperature. Neighbours are listed out to 3.00 Å, or to 1.22 times the nearest one's distance if that is more. The clean fault's and the perfect crystal's values are from smaller cells, with their own meshes and cutoffs.", "known_errors": "No segregation energy has been checked against a measurement. Wider or longer cells moved ten guests' energies by 0.003 eV (3%) on average, and at most by 0.019. A search with about three times the starts, and harder shakes, changed one of 32 cases drawn at random by over 0.01 eV: an interstitial H, by 0.08. None of those guests had a lone pair. Any checks and tests that are quoted were made in another program, our DFT code, on like cells. On 33 cases in semiconductors, the two programs' segregation energies differed on average by 0.005 eV (2%) in r²SCAN and 0.004 (2%) in HSE06, and at most by 0.04 of 1.5 eV.", "doubts": ["Some of these results are doubtful; see the notes after them."], "segregation_energy_on_the_site_nearest_the_fault's_middle_eV": {"r2SCAN": -0.032, "HSE06": -0.035, "PBEsol": -0.025}, "agreement": "The methods agree on the sign. They span 0.01, or 33% of their mean size.", "lowest_site_near_the_fault": {"height_ang": -2.05, "segregation_energy_eV": {"r2SCAN": -0.057, "HSE06": -0.058, "PBEsol": -0.045}}, "sites": [{"height_ang": -1.23, "segregation_energy_eV": {"r2SCAN": -0.032, "HSE06": -0.035, "PBEsol": -0.025}, "r2SCAN": {"without_the_guest": {"stacking": "cubic", "neighbours_ang": "4 Ge at 2.459"}, "neighbours_ang": "1 Ge at 2.553, 3 Ge at 2.570", "move_off_the_site_ang": 0.0, "bader_charge_e": 0.4, "segregation_on_the_coarser_mesh_eV": -0.019}}, {"height_ang": -2.05, "segregation_energy_eV": {"r2SCAN": -0.057, "HSE06": -0.058, "PBEsol": -0.045}, "r2SCAN": {"without_the_guest": {"stacking": "hexagonal", "neighbours_ang": "3 Ge at 2.460, 1 Ge at 2.480"}, "neighbours_ang": "4 Ge at 2.570", "move_off_the_site_ang": 0.02, "bader_charge_e": 0.4, "segregation_on_the_coarser_mesh_eV": -0.043}}, {"height_ang": -4.53, "segregation_energy_eV": {"r2SCAN": -0.049}, "r2SCAN": {"without_the_guest": {"stacking": "hexagonal", "neighbours_ang": "3 Ge at 2.460, 1 Ge at 2.480"}, "neighbours_ang": "3 Ge at 2.569, 1 Ge at 2.574", "move_off_the_site_ang": 0.01, "bader_charge_e": 0.4, "segregation_on_the_coarser_mesh_eV": -0.042}}, {"height_ang": -5.35, "segregation_energy_eV": {"r2SCAN": -0.027}, "r2SCAN": {"without_the_guest": {"stacking": "cubic", "neighbours_ang": "4 Ge at 2.460"}, "neighbours_ang": "1 Ge at 2.559, 3 Ge at 2.570", "move_off_the_site_ang": 0.01, "bader_charge_e": 0.4, "segregation_on_the_coarser_mesh_eV": -0.021}}, {"height_ang": -8.63, "segregation_energy_eV": {"r2SCAN": -0.003}, "r2SCAN": {"without_the_guest": {"stacking": "cubic", "neighbours_ang": "4 Ge at 2.460"}, "neighbours_ang": "4 Ge at 2.562", "move_off_the_site_ang": 0.0, "bader_charge_e": 0.4, "segregation_on_the_coarser_mesh_eV": -0.002}}, {"height_ang": -11.09, "role": "the reference", "stands_at_eV": 0.0, "r2SCAN": {"without_the_guest": {"stacking": "cubic", "neighbours_ang": "4 Ge at 2.460"}, "neighbours_ang": "4 Ge at 2.562", "move_off_the_site_ang": 0.0, "bader_charge_e": 0.4}}], "relaxation_volume_at_the_reference_from_the_cell's_pressure_r2SCAN_ang3": 10.8, "clean_fault_r2SCAN": {"energy_mJ_per_m2": 71.8, "expansion_along_the_normal_ang": 0.043, "volume_for_each_site_ang3": 22.95}, "perfect_crystal_r2SCAN": {"space_group": "Fd-3m (227)", "unstrained_cell_to_which_the_indices_refer": {"a_ang": 5.68, "b_ang": 5.68, "c_ang": 5.68, "alpha": 90.0, "beta": 90.0, "gamma": 90.0}, "bulk_modulus_at_fixed_shape_and_sites_GPa": 73, "unstrained_gap_on_its_own_denser_mesh_eV": 0.37}, "structures_r2SCAN": {"about": "The atoms are those nearest the guest, in Å from it, with z along the fault's normal.", "cell_ang": [[12.049, -6.957, 0.0], [0.0, 13.913, 0.0], [0.0, 0.0, 22.998]], "at_a_height_of_-1.23_ang": ["In 0.000 0.000 0.000", "Ge -0.002 0.000 2.553", "Ge -2.097 -1.210 -0.862", "Ge -0.001 2.421 -0.861", "Ge 2.096 -1.210 -0.863", "Ge 2.005 3.511 -0.005", "Ge 4.044 -0.018 -0.005", "Ge -2.038 -3.492 -0.005", "Ge 2.038 -3.493 -0.004", "Ge -4.045 -0.017 -0.005", "Ge -2.007 3.513 -0.005", "Ge 0.000 -2.318 3.323", "Ge 2.007 1.159 3.322", "Ge -2.009 1.160 3.322", "Ge 2.036 -1.175 -3.315", "Ge -2.039 -1.175 -3.314", "Ge -0.002 2.354 -3.314", "Ge -0.001 0.001 -4.092"], "at_the_reference": ["In 0.000 0.000 0.000", "Ge 0.000 0.000 2.560", "Ge 2.091 1.207 -0.861", "Ge -0.001 -2.414 -0.861", "Ge -2.091 1.207 -0.861", "Ge 4.043 0.020 -0.015", "Ge 2.005 -3.511 -0.015", "Ge 2.038 3.493 -0.015", "Ge -2.006 -3.511 -0.015", "Ge -4.044 0.020 -0.015", "Ge -2.039 3.493 -0.015", "Ge -2.009 -1.159 3.314", "Ge 2.008 -1.159 3.314", "Ge 0.000 2.319 3.314", "Ge 2.039 1.178 -3.296", "Ge -0.001 -2.355 -3.296", "Ge -2.041 1.178 -3.296"]}, "notes_on_the_results": {"doubts": ["In HSE06 a structure had a closed gap at its one k-point."]}, "run_times": ["r²SCAN relaxation of the perfect crystal, in VASP (2 atoms): 169 s on 16 vCPUs (AMD EPYC).", "r²SCAN relaxation of a fault, with single points of it and of the perfect crystal, in VASP (14 atoms): 325 s on 32 vCPUs (AMD EPYC).", "a search of a guest's sites and forms on the learned potential PET-MAD (168 atoms): 86 s on 16 vCPUs (AMD EPYC).", "r²SCAN runs of the wide cell without a guest, in VASP, 2 runs (168 atoms): 1,172 to 3,844 s each on 32 vCPUs (AMD EPYC).", "r²SCAN relaxation and single point of a guest at one site, in VASP, 6 runs (168 atoms): 5,319 to 10,663 s each on 32 vCPUs (AMD EPYC, Intel Xeon).", "HSE06 single points on r²SCAN's structures, in VASP, 3 runs (168 atoms): 1,203 to 2,827 s each on 32 vCPUs (AMD EPYC, Intel Xeon).", "PBEsol search for the perfect crystal's volume, in VASP (2 atoms): 15 s on 16 vCPUs (AMD EPYC).", "PBEsol single points on r²SCAN's structures, in VASP, 3 runs (168 atoms): 3,395 to 4,089 s each on 32 vCPUs (AMD EPYC)."]}